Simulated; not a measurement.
{"property": "local vibrational modes of a defect", "host": "silicon", "formula": "Si", "defect": "an interstitial N", "symbol": "N_i", "charge": "+1", "space_group_of_the_host": "Fd-3m", "series": ["Local modes of an interstitial atom in silicon", "Local modes of N_i in silicon, by charge", "Local modes of N_i(+1) across hosts"], "method": "Every value is calculated by DFT, and not measured, in the plane-wave PAW program VASP 6.6.1, and is in the meta-GGA r²SCAN unless it's under another method's name. The cell has 216 sites, on the lattice of r²SCAN in our DFT code, with one mean-value k-point, a cutoff of 500 eV and the PAW files N_GW_new and Si. Its charge has a uniform background, and its forces no correction for that. Each run began with a rough one in PBEsol, from neutral atoms, whose mismatch in charge can set off a BRMIX warning there. The form and spin that it starts from were the lowest at this charge in HSE06, in a search of many sites, shapes and spins in our DFT code, on an earlier build, in which this charge is stable for some Fermi levels. That leaves out states whose carrier spreads into the host's bands. Such a search misses a lower form in about 4% of cases. r²SCAN relaxed that start, and moved the light atom (N#1) by ±0.02 Å along three axes. The other force constants began as the perfect supercell's in r²SCAN, with guessed springs for new bonds. Those that a local mode needs were then calculated, by further moves along it, until at least 95% of it lay along calculated moves. That analysis is by our own code. To compare methods, r²SCAN, the screened hybrid HSE06 and the GGAs PBEsol and RPBE were each set to relax the defect in a cell of 64 sites with one k-point, and to move it there along the highest of those modes, up to three (only the highest of a degenerate set), allowing for a small change in their shape. All keep that one lattice. Each method's own would change its values. There is no dispersion term, spin–orbit coupling, temperature or zero-point expansion of the lattice.", "lab_check": "For modes of heavier atoms, r²SCAN passed a check against 45 measured lines in semiconductors, with none in an oxide. It found no mode for one. Its harmonic values of the rest were 2.0% off on average and 9% at worst, and its changes between defects in one host were 8% off, with the right sign in 269 of the 270 that were over 3%. HSE06 was about 2% off, and PBEsol and RPBE 3 to 4% too low. Over both H and heavier atoms, 45 isotope shifts were 4.6% off. Most of the measured lines were read in abstracts, reviews and tables, and no mode in a gap of the host's bands was among them.", "known_error": "In four defects in silicon, a 2×2×2 k-mesh changed the local modes in this cell by at most 1.3%. But it changed the two of H beside Pt by 6% and 25%, and H beside Ag didn't converge on it, so a defect with a deep level and a soft bond can be much further off. Harder PAW files at 950 eV changed 115 defects' modes by 0.5% on average and 7% at most. Moving every atom changed three defects' by at most 0.2%. A mode near a band's edge can count as local in one cell and not in another, and one can be missed if it's weakly localised, above all in a gap, or if it lies mostly on a displaced neighbour. Under 1,000 cm⁻¹ HSE06's values, which come from its forces, are now and then rough. ", "definitions": "A local mode here lies outside the perfect crystal's phonon bands (over 1% above their top, or in a gap and 2.5% clear of them), and has at least 30% of its kinetic energy on the light atoms and their neighbours. The defect's other atoms may have modes of their own, which are given apart, and only where they were calculated and lie over 2% above the bands. The point group is that of the atoms within about 3 Å of the defect, to 0.05 Å. Modes that it makes degenerate are given as one, at their mean, since the cell's shape and its k-points can split them, and can lower the point group too. Wavenumbers are harmonic unless they're called anharmonic, and are for each element's commonest isotope. Whether a mode shows in infrared absorption or Raman scattering isn't calculated. A light atom's force constants and own wavenumbers are with every other atom held, along its three principal axes, and aren't lines of a spectrum. Its quartiles are those of the wavenumbers among which its kinetic energy along that axis is shared once all atoms move. Inside the host's bands these are rough, since they rest mostly on the perfect crystal's force constants, and are no sharp lines. A small v is a vacancy.", "structure_in_r²SCAN": {"shape": "One N lies between the sites, with 3 Si at 1.70 to 1.78 Å.", "point_group": "C2v", "atoms_Å": {"N#1": "0.000 0.000 0.000", "Si#2": "-0.002 -0.006 1.696", "Si#3": "-1.200 1.196 -0.551", "Si#4": "1.196 -1.200 -0.551"}, "largest_force_left_eV/Å": 0.008}, "electrons_in_r²SCAN": {"net_spin_μB": 0, "least_gap_within_one_spin_at_the_k_point_eV": 0.63, "energies_of_other_net_spins_above_it_unrelaxed_with_64_sites_and_one_k_point_eV": {"2 μB": 0.83}}, "top_of_the_host's_phonon_bands_in_r²SCAN": "519 cm⁻¹, from the force constants of a perfect cell of 216 sites.", "local_modes": [{"r²SCAN_wavenumber_cm⁻¹": 881, "degeneracy": 1, "lies": "70% above the host's phonon bands", "motion": "It mainly stretches Si#2–N#1.", "shares_of_its_kinetic_energy": {"N#1": 0.7, "Si#2": 0.3}, "moves_for_a_longest_of_1": {"N#1": "0.00 0.01 -1.00", "Si#2": "0.00 0.00 0.46"}, "changes_of_bonds_with_those_moves": {"N#1–Si#2": 1.46, "N#1–Si#3": -0.34, "N#1–Si#4": -0.31}, "direction_of_N#1's_move": "1° from a ⟨100⟩ direction", "isotopes_in_r²SCAN": [{"change": "¹⁵N in place of ¹⁴N at N#1", "wavenumber_cm⁻¹": 860, "shift_cm⁻¹": -20.6}, {"change": "³⁰Si in place of ²⁸Si at Si#2", "wavenumber_cm⁻¹": 872, "shift_cm⁻¹": -8.7}], "by_method_with_64_sites_and_one_k_point_cm⁻¹": {"r²SCAN": 881, "HSE06": 898, "PBEsol": 844, "RPBE": 846}, "methods'_range_as_%_of_their_mean": 6.3}, {"r²SCAN_wavenumber_cm⁻¹": 811, "degeneracy": 1, "lies": "56% above the host's phonon bands", "shares_of_its_kinetic_energy": {"N#1": 0.8, "Si#3": 0.1, "Si#4": 0.1}, "moves_for_a_longest_of_1": {"N#1": "-0.71 0.71 0.01", "Si#3": "0.17 -0.17 0.08", "Si#4": "0.17 -0.17 -0.08"}, "changes_of_bonds_with_those_moves": {"N#1–Si#3": -1.2, "N#1–Si#4": 1.2}, "direction_of_N#1's_move": "0° from a ⟨110⟩ direction", "isotopes_in_r²SCAN": [{"change": "¹⁵N in place of ¹⁴N at N#1", "wavenumber_cm⁻¹": 789, "shift_cm⁻¹": -21.7}], "by_method_with_64_sites_and_one_k_point_cm⁻¹": {"r²SCAN": 820, "HSE06": 822, "PBEsol": 824, "RPBE": 808}, "methods'_range_as_%_of_their_mean": 1.9}], "light_atoms_in_r²SCAN": [{"atom": "N#1", "neighbours_Å": {"Si#2": 1.696, "Si#3": 1.782, "Si#4": 1.782}, "principal_axes": [{"axis": "0.01 -0.02 1.00", "force_constant_eV/Å²": 29.4, "own_wavenumber_cm⁻¹": 755, "quartiles_cm⁻¹": [460, 880, 880]}, {"axis": "-0.71 0.71 0.02", "force_constant_eV/Å²": 27.4, "own_wavenumber_cm⁻¹": 730, "quartiles_cm⁻¹": [810, 810, 810]}, {"axis": "0.71 0.71 0.01", "force_constant_eV/Å²": 3.57, "own_wavenumber_cm⁻¹": 263, "quartiles_cm⁻¹": [200, 270, 270]}]}], "bonds_by_method_with_64_sites_and_one_k_point_Å": {"N#1–Si#2": {"r²SCAN": 1.695, "HSE06": 1.69, "PBEsol": 1.712, "RPBE": 1.712}}, "host_crystal": {"primitive_cell_Å": ["0.0000 2.7221 -2.7221", "-2.7221 -2.7221 0.0000", "0.0000 2.7221 2.7221"], "supercell_matrices": {"216 sites": [[-3, -6, -3], [-3, 0, 3], [-3, 0, -3]], "64 sites": [[-2, -4, -2], [-2, 0, 2], [-2, 0, -2]]}}, "run_times": ["r²SCAN relaxation, force constants and local modes, in VASP, in the main cell (217 atoms): 3,011 s on 32 vCPUs (AMD EPYC).", "r²SCAN relaxation and displacements, in VASP, in the small cell (65 atoms): 889 s on 16 vCPUs (AMD EPYC).", "HSE06 relaxation and displacements, in VASP, in the small cell (65 atoms): 467 s on 16 vCPUs (AMD EPYC).", "PBEsol relaxation and displacements, in VASP, in the small cell (65 atoms): 78 s on 16 vCPUs (AMD EPYC).", "RPBE relaxation and displacements, in VASP, in the small cell (65 atoms): 101 s on 16 vCPUs (Intel Xeon).", "r²SCAN single point at another spin, in VASP, in the small cell (65 atoms): 67 s on 16 vCPUs (AMD EPYC)."]}